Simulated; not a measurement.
{"reaction": "BCl3 + NH3 → BCl2NH2 + HCl", "what": "Protolysis in the gas: the NH2 of NH3 takes the place of Cl on B, and that leaves with its H.", "about": "One reaction of two uncharged molecules in the gas. The first is a precursor for atomic layer or chemical vapour deposition, a fragment of one or the product of its earlier exchanges, and the other a co-reactant, etchant, by-product or radical that it may meet. Such reactions run where doses overlap, and are only analogues of those on a surface. The reaction was listed by rule, so the same pair may react faster in another way, and its molecules may never have been made. Each is taken as a monomer, though some, such as BH3 and many of Al's, dimerise. Formulas show which atoms are joined, and no multiple bonds.", "method": {"program": "PySCF 2.15.1, in Gaussian basis sets with density fitting. Elements beyond Kr have scalar-relativistic core potentials, and lighter ones no relativity.", "search": "The learned potential OrbMol-v2 searched each molecule's shapes, conformers and spins. It sought the path from random guesses with the bonds half made, and by drawing the free molecules together, and followed each saddle down on both sides. Isomers of one complex are taken to interconvert freely.", "structures": "The lowest few forms of each molecule and the lowest path's saddles were relaxed in ωB97X-D3(BJ), in def2-TZVP with def2-SVP on C and H. So were that path's intermediates, and the reactants' complex and the deepest one where the potential binds them by over 34 kJ/mol, in one whole spin. That functional also gave the harmonic vibrations (by finite differences), the dipoles, the Mayer bond orders and the Hirshfeld charges, whose free atoms are spherical, spin-restricted Hartree–Fock ones.", "energies": "Single points on those structures in def2-TZVPD, with no counterpoise correction. ωB97M-V is the main method, and each molecule has the spin that is lowest in it. Open shells are unrestricted, and so is a singlet saddle, pair's complex or molecule with a partly filled d shell, where ωB97X-D3(BJ) finds that lower. Those states were tested for stability only in that functional, from which the others start. The d⁰ molecules of Cr, Ru and Os were tested too, unless a doubt says otherwise, but are taken as open shells only where all four functionals prefer that by 8 kJ/mol or more, since exact exchange favours it. Other singlet molecules are restricted and untested. r²SCAN has no exact exchange, and usually puts barriers too low. Spin–orbit coupling is left out, but for the levels of free O, OH and halogen atoms, which are from separate first-order PBE0 runs in our DFT code.", "CCSD(T)": "On restricted Hartree–Fock orbitals with a frozen core, in def2-TZVPP, plus MP2's change on going to def2-QZVPP. It isn't extrapolated to a complete basis. Transition metals' outer s and p shells, and the d shells of Ga to Br and In to I, are correlated in these valence bases with no counterpoise correction, which overbinds their saddles and complexes (by up to 26 kJ/mol, or 39%, in a few tests in MP2).", "thermal_terms": "Ideal gases at 1 bar, of rigid rotors with unscaled harmonic vibrations, each in one conformer. The entropy of modes under about 100 cm⁻¹ is damped by Grimme's formula. All the methods share these terms.", "rates": "Transition-state theory from the free reactants over each saddle, with Eckart's tunnelling. That is in series with their meeting, as hard spheres 5 Å across, and with the products' parting, by detailed balance with such a meeting (or for a single product, with its falling apart at kT/h). They're forward rates, in the limit of high pressure, with any complex in a steady state. An error of 10 kJ/mol changes one eightfold at 300 °C. The shared entropies' error can be tenfold too, and isn't in the spread."}, "known_errors": ["Against measurements on small molecules, ωB97M-V missed three of our five marks. Its reaction enthalpies are off by 7 kJ/mol on average (8%) in 27 cases with no transition metal, which passed, and by 20 (24%) in 14 with one, which missed. Its 16 rates of abstraction are off threefold on average, which passed. Its 12 other rates are off twentyfold, and their changes between like cases by 106%, which missed. The worst are its only two of transition metals: Ti(NMe2)4 with NH3 is ten million times too slow, for no known reason, and Fe(CO)4 with H2, which changes spin, 20,000 times too fast. Its 20 activation energies are off by 7 kJ/mol (42%), which missed. In that order CCSD(T), which lacks that Ti case, is off by 6%, 16%, elevenfold, eightfold and 21%. Four more cases have no calculated rate. Nearly all the rates are of silanes and germanes, and none is of Mo, W, Ru, Rh or Ir, nor of an exchange between centres, a silylation, an addition to an oxo or a transfer of O.", "In 47 random cases with a rate, most of them small, a separate search from other random starts gave one over ten times higher in 1 (2%), by 300,000 times, and over ten times lower in 2.", "DFT refines only the potential's lowest saddle for a stage, unless that fails. "], "molecules": {"BCl3": {"spin": "singlet", "reacting_bonds": ["B–Cl 1.74 Å, order 1.33"], "charges_e": ["B +0.16"], "dipole_D": 0.0, "symmetry_number": 6}, "NH3": {"spin": "singlet", "reacting_bonds": ["H–N 1.01 Å, order 1.00"], "dipole_D": 1.7, "symmetry_number": 3}, "BCl2NH2": {"spin": "singlet", "reacting_bonds": ["B–N 1.39 Å, order 1.57"], "charges_e": ["B +0.17"], "dipole_D": 2.8, "symmetry_number": 2}, "HCl": {"spin": "singlet", "reacting_bonds": ["H–Cl 1.28 Å, order 0.99"], "dipole_D": 1.26, "symmetry_number": 1}}, "reaction_enthalpy_at_298_K_kJ_mol": {"ωB97M-V": -55.1, "PW6B95-D3(BJ)": -53.1, "PBE0-D3(BJ)": -52.5, "r²SCAN-D4": -51.0, "CCSD(T)": -53.3, "range": "4.1 kJ/mol, 8% of their mean size", "signs": "agree"}, "of_which_zero_point_kJ_mol": -2.8, "reaction_entropy_at_298_K_J_mol_K": -1.4, "ωB97M-V_reaction_free_energy_at_1_bar_kJ_mol": {"100 °C": -54.7, "200 °C": -54.7, "300 °C": -54.8, "400 °C": -55.1}, "paths": [{"whole_spin": "singlet", "tries": 192, "path": "The lowest found. A lower one may exist.", "stages": [{"saddle_between": "the reactants' complex and the products' complex, by descents in DFT", "imaginary_mode_cm-1": "1012i", "enthalpy_over_the_free_reactants_at_298_K_kJ_mol": {"ωB97M-V": 16.5, "PW6B95-D3(BJ)": 19.2, "PBE0-D3(BJ)": 4.8, "r²SCAN-D4": 3.5, "CCSD(T)": 24.0, "range": "20.5 kJ/mol, 151% of their mean size", "signs": "agree"}, "of_which_zero_point_kJ_mol": -0.6, "entropy_at_298_K_J_mol_K": -140.3, "parting": ["B–Cl 2.57 Å, order 0.39", "H–N 1.24 Å, order 0.47"], "forming": ["B–N 1.51 Å, order 1.06", "H–Cl 1.61 Å, order 0.50"], "charge_on_the_first_reactants_atoms_e": -0.27, "structure_Å": "Cl 0.00 0.00 0.00; B -0.02 0.36 -1.71; Cl 0.11 -0.90 -2.91; Cl 2.12 1.74 -2.05; N -0.59 1.68 -2.14; H 0.57 2.11 -2.22; H -1.06 1.68 -3.03; H -1.13 2.17 -1.43"}], "lowest_complexes_found": [{"what": "the reactants' complex", "enthalpy_over_the_free_reactants_at_298_K_kJ_mol": {"ωB97M-V": -101.5, "PW6B95-D3(BJ)": -94.7, "PBE0-D3(BJ)": -106.0, "r²SCAN-D4": -98.7, "range": "11.3 kJ/mol, 11% of their mean size", "signs": "agree"}, "entropy_at_298_K_J_mol_K": -152.0, "parting": ["B–Cl 1.83 Å, order 1.18", "H–N 1.02 Å, order 0.94"], "forming": ["B–N 1.62 Å, order 0.82", "H–Cl 2.88 Å, order 0.00"], "charge_on_the_first_reactants_atoms_e": -0.43}]}], "rates": {"°C": [100, 200, 300, 400], "log10_rate_constant_cm3_per_molecule_and_s": {"ωB97M-V": [-15.8, -15.2, -14.8, -14.5], "PW6B95-D3(BJ)": [-16.2, -15.5, -15.1, -14.7], "PBE0-D3(BJ)": [-14.2, -13.9, -13.8, -13.6], "r²SCAN-D4": [-14.0, -13.8, -13.6, -13.5], "CCSD(T)": [-16.8, -16.0, -15.5, -15.1], "range": [2.8, 2.2, 1.9, 1.6]}, "ωB97M-V_log10_chance_per_collision": [-6.5, -6.0, -5.7, -5.4], "ωB97M-V_limited_at_300_°C_by": "a saddle", "ωB97M-V_tunnelling_factor_at_the_highest_saddle": [1.9, 1.5, 1.3, 1.2]}, "run_times": ["search over shapes, conformers and spins, with the learned potential OrbMol-v2, 4 runs (2 to 6 atoms): 10 to 15 s each on 4 vCPUs (AMD EPYC).", "ωB97X-D3(BJ) relaxations and vibrations, and single points in four functionals, in PySCF, 4 runs (2 to 6 atoms): 8 to 105 s each on 4 vCPUs (AMD EPYC).", "search for a reaction's path, with the learned potential OrbMol-v2, 2 runs (8 atoms): 147 to 179 s each on 16 vCPUs (AMD EPYC, Intel Xeon).", "ωB97X-D3(BJ) saddle search and vibrations, and single points in four functionals, in PySCF (8 atoms): 372 s on 8 vCPUs (AMD EPYC).", "ωB97X-D3(BJ) relaxation of a complex, its vibrations, and single points in four functionals, in PySCF (8 atoms): 218 s on 8 vCPUs (Intel Xeon).", "CCSD(T) in a triple-zeta basis, and MP2 in that and a quadruple-zeta one, in PySCF (8 atoms): 284 s on 8 vCPUs (Intel Xeon).", "CCSD(T) in a triple-zeta basis, and MP2 in that and a quadruple-zeta one, in PySCF, 4 runs (2 to 6 atoms): 4 to 95 s each on 4 vCPUs (AMD EPYC)."]}